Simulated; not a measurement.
{"formula": "V12NiPt3", "space_group": "Pmmm", "property": "magnetic ground state among collinear orders", "method": {"name": "r²SCAN", "program": "dft", "known_error": "On metals of V to Ni other than oxides and halides in our tests, it told rightly whether a magnet has a net moment or is an antiferromagnet in 82 of 96, made strong magnets' net moments 14% too large on average, and gave moments to 13 of 22 that have no magnetic order. Its competing phases and elements may have used any of our builds. Put on one zero, their energies agreed within 0.13 meV per atom in nine of ten, but about one magnetic run in fifty ended in another state."}, "notes": ["The moments are spins alone, and a site's is that within a sphere whose radius is about 0.4 of its atom's shortest bond.", "A label such as V1 counts that element's sites, in the structure's order.", "The values with spin–orbit coupling rest on a further run, with no atom moved and the spins started along c. All the others leave it out.", "Plain r²SCAN's moments in the antiferromagnetic metals that we tested were about right where the measured ones are large, but 1 to 2 μB too high where those are about 2 μB or less. Plain r²SCAN also gives moments, small or large, to many metals that have no magnetic order."], "caution": "Some of these results are doubtful; see the notes after them.", "values": {"magnetic_order": "antiferromagnetic", "kind_of_order_is_decided_in_this_method": true, "net_moment_μB_per_formula_unit": 0.0, "site_moments_μB": {"V1": [0.66, -0.66], "V2": [0.62, -0.62], "V3": [0.62, -0.62], "V4": [0.61, -0.61]}, "with_spin_orbit": {"sizes_of_spin_moments_μB": {"V": {"from": 0.01, "to": 0.63}}}, "without_it_on_the_same_k_points": {"sizes_of_spin_moments_μB": {"V": {"from": 0.01, "to": 0.65}}}, "list_of_orders": [{"order": "the ground state's order (spins opposed in all of the V1–V1 pairs at 2.33 Å and all at 2.42 Å)", "energy_meV_per_magnetic_atom": -7.9}, {"order": "parallel spins (0.3 μB on only half of the V and 0.5 μB on Ni)", "energy_meV_per_magnetic_atom": 0}, {"order": "spins opposed in none of the V1–V1 pairs at 2.33 Å and all at 2.42 Å (0.4 μB on only 1/4 of the V and 0.4 μB on Ni)", "energy_meV_per_magnetic_atom": 2.5}, {"order": "no moments", "energy_meV_per_magnetic_atom": 4.8}]}, "structure": {"cell": {"a": 4.761, "b": 4.761, "c": 9.512}, "sites": [["V", "2i", 0.2555, 0, 0], ["V", "2j", 0.2513, 0, 0.5], ["V", "2r", 0, 0.5, 0.1221], ["V", "2r", 0, 0.5, 0.3736], ["V", "4v", 0.5, 0.2529, 0.2447], ["Ni", "1f", 0.5, 0.5, 0], ["Pt", "1h", 0.5, 0.5, 0.5], ["Pt", "2q", 0, 0, 0.2494]], "relaxed_in": "r²SCAN", "starting_structure": "a guess, made by putting other elements into another crystal's structure, and relaxing or resizing it with learned potentials"}, "ground_state": {"method": "r²SCAN", "program": "dft", "energy_above_hull_meV_per_atom": 16}, "notes_on_the_results": {"notes": ["By their coarse meshes of k-points, the list's energies can be several meV off.", "Spins are opposed in all of the V3–V3 pairs at 2.32 Å and in all of the V1–V1 pairs at 2.33 Å. The spins form alternating (102) layers, 1.7 Å apart.", "This is the lowest state found from 20 collinear starts. The list's distances and energies, per magnetic atom, are from rougher runs with fewer k-points, on the structure relaxed from parallel spins. With the two compared states relaxed and with the full k-points, this state lies 8.7 meV per magnetic atom below parallel spins. The atoms that count as magnetic here are 2/3 of the V.", "In its magnetic order, a distortion shifts atoms by up to 0.01 Å, which is averaged out in the structure that is given."]}}